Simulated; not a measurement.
{"formula": "Ag3Mg2SbO6", "space_group": "P3_112", "property": "Raman spectrum", "method": {"name": "harmonic modes at Γ, from force constants, Born charges and Raman tensors by perturbation theory in r²SCAN, with Placzek's formula for a powder's areas at 532 nm and 300 K, off resonance", "program": "The DFT code, with our own scripts for the modes, their symmetries and their areas", "known_error": "In our tests on 40 insulators, half of 110 measured Raman lines were met within 1.4%, and nine in ten within 7%; the line of largest area was the one that is measured strongest in 8 of 10 crystals (whose spectra we took from memory), and no efficiency was set against a measured one."}, "notes": ["Strongest means of largest area. Widths aren't calculated, and a narrow line may stand taller.", "Only a few kinds of bond are examined in naming a mode's motion, so it may also stretch others.", "Stability away from Γ wasn't calculated.", "The values leave out spin–orbit coupling.", "The remaining notes are on the crystal's structure and ground state.", "r²SCAN puts Cu's and Ag's filled d levels too high, so such a compound's gap is typically 0.8 to 1.5 eV too narrow, and can close."], "caution": "Some of these results are doubtful; see the notes after them.", "values": {"lines_allowed_by_symmetry": 50, "strongest_line_cm-1": 537, "strongest_line_percent_of_area": 52, "strongest_line_efficiency_1e-9_per_cm_per_sr": 220, "total_efficiency_1e-9_per_cm_per_sr": 430, "lines": [{"frequency_cm-1": 26, "symmetry": "E", "area_percent_of_strongest": null, "kinetic_energy_and_motion": "Ag 32%, Sb 31%, O 25%"}, {"frequency_cm-1": 26, "symmetry": "A1", "area_percent_of_strongest": null, "kinetic_energy_and_motion": "Ag 32%, Sb 31%, O 25%"}, {"frequency_cm-1": 69, "symmetry": "E", "area_percent_of_strongest": "<1", "kinetic_energy_and_motion": "Ag 69%"}, {"frequency_cm-1": 69, "symmetry": "A1", "area_percent_of_strongest": "<1", "kinetic_energy_and_motion": "Ag 68%"}, {"frequency_cm-1": 81, "symmetry": "E", "area_percent_of_strongest": 2, "kinetic_energy_and_motion": "Ag 98%"}, {"frequency_cm-1": 84, "symmetry": "E", "area_percent_of_strongest": 9, "kinetic_energy_and_motion": "Ag 99%"}, {"frequency_cm-1": 84, "symmetry": "A1", "area_percent_of_strongest": "<1", "kinetic_energy_and_motion": "Ag 100%"}, {"frequency_cm-1": 88, "symmetry": "E", "area_percent_of_strongest": "<1", "kinetic_energy_and_motion": "Ag 47%, Sb 26%, O 16%"}, {"frequency_cm-1": 92, "symmetry": "E", "area_percent_of_strongest": 5, "kinetic_energy_and_motion": "Ag 97%"}, {"frequency_cm-1": 95, "symmetry": "E", "area_percent_of_strongest": 4, "kinetic_energy_and_motion": "Ag 99%"}, {"frequency_cm-1": 96, "symmetry": "A1", "area_percent_of_strongest": 30, "kinetic_energy_and_motion": "Ag 100%"}, {"frequency_cm-1": 136, "symmetry": "E", "area_percent_of_strongest": "<1", "kinetic_energy_and_motion": "Ag 59%, Sb 26%"}, {"frequency_cm-1": 150, "symmetry": "E", "area_percent_of_strongest": "<1", "kinetic_energy_and_motion": "Ag 88%"}, {"frequency_cm-1": 151, "symmetry": "E", "area_percent_of_strongest": "<1", "kinetic_energy_and_motion": "Ag 88%"}, {"frequency_cm-1": 190, "symmetry": "E", "area_percent_of_strongest": "<1", "kinetic_energy_and_motion": "Sb 53%, Mg 27%"}, {"frequency_cm-1": 218, "symmetry": "E", "area_percent_of_strongest": "<1", "kinetic_energy_and_motion": "Mg 82%, O 17%"}, {"frequency_cm-1": 275, "symmetry": "E", "area_percent_of_strongest": "<1", "kinetic_energy_and_motion": "Mg 53%, Ag 23%"}, {"frequency_cm-1": 332, "symmetry": "E", "area_percent_of_strongest": "<1", "kinetic_energy_and_motion": "O 36%, Sb 33%, Mg 30%"}, {"frequency_cm-1": 332, "symmetry": "E", "area_percent_of_strongest": "<1", "kinetic_energy_and_motion": "O 38%, Sb 34%, Mg 28%"}, {"frequency_cm-1": 333, "symmetry": "A1", "area_percent_of_strongest": "<1", "kinetic_energy_and_motion": "O 36%, Sb 35%, Mg 29%"}, {"frequency_cm-1": 337, "symmetry": "E", "area_percent_of_strongest": 1, "kinetic_energy_and_motion": "O 97%"}, {"frequency_cm-1": 342, "symmetry": "A1", "area_percent_of_strongest": "<1", "kinetic_energy_and_motion": "O 98%"}, {"frequency_cm-1": 344, "symmetry": "E", "area_percent_of_strongest": "<1", "kinetic_energy_and_motion": "O 81%, Mg 17%"}, {"frequency_cm-1": 348, "symmetry": "E", "area_percent_of_strongest": "<1", "kinetic_energy_and_motion": "O 91%"}, {"frequency_cm-1": 386, "symmetry": "E", "area_percent_of_strongest": 2, "kinetic_energy_and_motion": "Mg 73%, O 26%"}, {"frequency_cm-1": 386, "symmetry": "A1", "area_percent_of_strongest": "<1", "kinetic_energy_and_motion": "Mg 71%, O 28%"}, {"frequency_cm-1": 387, "symmetry": "E", "area_percent_of_strongest": "<1", "kinetic_energy_and_motion": "Mg 87%"}, {"frequency_cm-1": 387, "symmetry": "A1", "area_percent_of_strongest": "<1", "kinetic_energy_and_motion": "Mg 64%, O 35%"}, {"frequency_cm-1": 393, "symmetry": "E", "area_percent_of_strongest": "<1", "kinetic_energy_and_motion": "Mg 66%, O 32%"}, {"frequency_cm-1": 395, "symmetry": "E", "area_percent_of_strongest": "<1", "kinetic_energy_and_motion": "Mg 51%, O 47%"}, {"frequency_cm-1": 414, "symmetry": "A1", "area_percent_of_strongest": "<1", "kinetic_energy_and_motion": "O 97%"}, {"frequency_cm-1": 415, "symmetry": "E", "area_percent_of_strongest": "<1", "kinetic_energy_and_motion": "O 99%"}, {"frequency_cm-1": 421, "symmetry": "A1", "area_percent_of_strongest": "<1", "kinetic_energy_and_motion": "O 79%"}, {"frequency_cm-1": 428, "symmetry": "E", "area_percent_of_strongest": "<1", "kinetic_energy_and_motion": "O 77%"}, {"frequency_cm-1": 436, "symmetry": "E", "area_percent_of_strongest": "<1", "kinetic_energy_and_motion": "O 77%"}, {"frequency_cm-1": 495, "symmetry": "E", "area_percent_of_strongest": 3, "kinetic_energy_and_motion": "O 95%"}, {"frequency_cm-1": 498, "symmetry": "A1", "area_percent_of_strongest": 1, "kinetic_energy_and_motion": "O 99%"}, {"frequency_cm-1": 500, "symmetry": "E", "area_percent_of_strongest": "<1", "kinetic_energy_and_motion": "O 99%"}, {"frequency_cm-1": 502, "symmetry": "E", "area_percent_of_strongest": 1, "kinetic_energy_and_motion": "O 95%"}, {"frequency_cm-1": 533, "symmetry": "A1", "area_percent_of_strongest": 4, "kinetic_energy_and_motion": "O 98%; stretches Ag–O and Sb–O"}, {"frequency_cm-1": 537, "symmetry": "A1", "area_percent_of_strongest": 100, "kinetic_energy_and_motion": "O 100%"}, {"frequency_cm-1": 543, "symmetry": "E", "area_percent_of_strongest": 2, "kinetic_energy_and_motion": "O 97%; stretches Ag–O and Sb–O"}, {"frequency_cm-1": 543, "symmetry": "E", "area_percent_of_strongest": "<1", "kinetic_energy_and_motion": "O 98%"}, {"frequency_cm-1": 561, "symmetry": "E", "area_percent_of_strongest": 3, "kinetic_energy_and_motion": "O 95%; stretches Ag–O"}, {"frequency_cm-1": 620, "symmetry": "A1", "area_percent_of_strongest": "<1", "kinetic_energy_and_motion": "O 96%; stretches Sb–O and Ag–O"}, {"frequency_cm-1": 628, "symmetry": "E", "area_percent_of_strongest": "<1", "kinetic_energy_and_motion": "O 95%; stretches Sb–O and Ag–O"}, {"frequency_cm-1": 640, "symmetry": "E", "area_percent_of_strongest": "<1", "kinetic_energy_and_motion": "O 94%; stretches Sb–O and Ag–O"}, {"frequency_cm-1": 681, "symmetry": "A1", "area_percent_of_strongest": 17, "kinetic_energy_and_motion": "O 100%; stretches Ag–O and Sb–O"}, {"frequency_cm-1": 694, "symmetry": "E", "area_percent_of_strongest": "<1", "kinetic_energy_and_motion": "O 94%; stretches Ag–O and Sb–O"}, {"frequency_cm-1": 717, "symmetry": "E", "area_percent_of_strongest": "<1", "kinetic_energy_and_motion": "O 84%; stretches Ag–O and Sb–O"}], "optical_modes_by_where_symmetry_allows_them": {"Raman": "15A1", "infrared": "20A2", "Raman and infrared": "35E"}, "mean_electronic_permittivity": 4.93}, "structure": {"cell": {"a": 5.356, "c": 18.71}, "sites": [["Ag", "3a", 0.107, 0.893, "1/3"], ["Ag", "3a", 0.4441, 0.5559, "1/3"], ["Ag", "3a", 0.7813, 0.2187, "1/3"], ["Mg", "3b", 0.4451, 0.5549, "5/6"], ["Mg", "3b", 0.7784, 0.2216, "5/6"], ["Sb", "3b", 0.1118, 0.8882, "5/6"], ["O", "6c", 0.0957, 0.2079, 0.5549], ["O", "6c", 0.1118, 0.5424, 0.1117], ["O", "6c", 0.4314, 0.2074, 0.8883]], "relaxed_in": "r²SCAN", "starting_structure": "a guess, made by putting other elements into another crystal's structure, and relaxing or resizing it with learned potentials"}, "ground_state": {"method": "r²SCAN", "program": "dft", "energy_above_hull_meV_per_atom": 0, "magnetic_order": "none"}, "notes_on_the_results": {"notes": ["Its lines under 50 cm⁻¹ aren't counted among the strongest, in the shares or in the efficiencies. They lie close to the laser's own line, and their areas go nearly as the inverse square of an unsure frequency. As calculated, and in percent of the strongest line above 50 cm⁻¹, those areas are under 1 at 26 and under 1 at 26 cm⁻¹.", "In the vibration at 537 cm⁻¹, with the largest move of an atom taken as 0.1 Å, the first-order changes of length include +0.03 to +0.05 Å for Sb–O (1.99 to 2.00 Å long), +0.02 to +0.06 Å for Ag–O (2.09 Å long) and −0.07 to −0.04 Å for Mg–O (2.09 to 2.10 Å long).", "For the three strongest lines above 50 cm⁻¹, the sites with at least 15% of the kinetic energy are: O3 (41%), O1 (32%) and O2 (27%) in the A1 line at 537 cm⁻¹; Ag3 (51%) and Ag1 (49%) in the A1 line at 96 cm⁻¹; O2 (36%), O3 (33%) and O1 (31%) in the A1 line at 681 cm⁻¹. An element's sites are numbered in the structure's order.", "With a least direct gap of only 1.45 eV in r²SCAN, the Raman strengths are rough, and in our test a gap of 1.2 eV gave ZnO the wrong strongest line. They grow fast as a gap narrows, so any error in the gap shows in them, and a laser of 2.33 eV that is near the real gap, or above it, gives other strengths, by resonance.", "Polar modes are given at their transverse frequencies, with only the Raman area that is scattered within about 15 cm⁻¹ of those. Their longitudinal and oblique waves scatter at other frequencies, up to 727 cm⁻¹, and are left out of the lines, the total and the shares."]}, "run_times": {"this_property": ["r²SCAN DFPT Γ-point phonons, permittivity and Born charges with their ground state (36 atoms, 75 k-points, further k-points of its own for the field's response): 11 min on 16 vCPUs (Intel Xeon).", "r²SCAN DFPT Raman tensors and χ⁽²⁾ with their ground state (36 atoms, 50 k-points, 98-point k-mesh for the density and further k-points of its own for the field's response): 9.0 min on 16 vCPUs (AMD EPYC).", "Together these used 5.2 vCPU-hours."]}}